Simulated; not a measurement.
{"material": "I4/mmm Ba₂PbO₄(112) on P-6m2 InSe(0001)", "family": "junctions of semiconductors and insulators", "design": {"substrate": "InSe P-6m2", "film": "Ba2PbO4", "fit": 1}, "method": "One abrupt interface between two stoichiometric slabs in vacuum, at 0 K, with the film strained to the substrate. Indices are on the axes of each space group's standard setting. Each crystal was relaxed beforehand in r²SCAN+rVV10 in VASP. The learned potential PET-MAD ranked its faces and endings, and with D3 chose the arrangement, and but for magnetic metals and some other magnets set the film's thinning and inner displacements and each slab's far face, which DFT holds as they are. r²SCAN+rVV10 in our DFT code (PAW, 480 eV, dipole correction) relaxed up to 6 Å on each side of the interface, and the same atoms of each slab alone, for up to three pairs of endings. The values are those of the pair with the highest work of separation less the cost of its two cuts, which is the potential's less what the bare slabs gain in DFT. Band edges are those of the unstrained bulk crystals in HSE06, plus any spin–orbit shift from r²SCAN in VASP, lined up by the atoms' potentials in each slab's middle, and followed to the interface along any field there.", "check_against_measurements": {"summary": "The valence offsets were compared with published measurements on 103 pairs, whatever face was measured, and the conduction offsets on 40, many of them derived from measured gaps. They were 0.91 and 0.93 eV off (root mean square). Half of the valence offsets were within 0.38 eV, but 19 missed by over 1 eV, and the worst by 3.9 eV. Sorted afterwards, those with a face that is said to be made neutral by a partly filled plane, or with a warning of a field, did no better than predicting no change, and those with a gap of over 6 eV were about 1.2 eV off. The work and the dipole are unchecked. About a fifth of the library was added after this comparison: most of its magnets, ordered alloys and semimetals, every crystal of over 24 atoms, and those with Pr, Nd or a noble gas.", "properties": {"valence offset": {"bar": "missed, with a mean error in a change of 0.92 eV, against a bar of 0.35 and 1.76 for predicting no change", "least_change_taken_as_resolved": "0.95 eV"}, "conduction offset": {"bar": "missed, with a mean error in a change of 0.70 eV, against a bar of 0.35 and 1.42 for predicting no change", "least_change_taken_as_resolved": "0.95 eV"}}}, "known_limit": "Our DFT code often warns that a k-mesh, which is shifted off Γ, lacks the crystal's symmetry. For 107 bulk crystals with that warning, the HSE06 gaps were within 0.1 eV of VASP's. Its effect on the slabs is untested.", "warnings": ["Nothing tests how far the two crystals would react in time, or whether this interface could be grown. Other faces, endings or oxygen contents can give very different values."], "caution": "Some of these results are doubtful; see the notes after them.", "substrate": {"formula": "InSe", "space_group": "P-6m2", "lattice_lengths_A": [4.026, 4.026, 16.891], "face": "(0001)", "cells_in_the_ending": 1, "outer_planes_before_relaxing": "Se, In at 1.3 Å", "on_the_relaxed_bare_face": "each element's outermost atom lies at a depth of 0.0 Å for Se and 1.3 Å for In", "hse06_gap_eV": 1.1, "r2scan_rvv10_gap_without_spin_orbit_coupling_eV": 0.79, "spin_orbit_coupling_included": true, "bare_ionisation_energy_eV": 5.66, "bare_electron_affinity_eV": 4.56}, "film": {"formula": "Ba2PbO4", "space_group": "I4/mmm", "lattice_lengths_A": [4.31, 4.31, 13.245], "face": "(112)", "cells_in_the_ending": 1, "outer_planes_before_relaxing": "O, BaO at 0.5 Å, Pb at 1.4 Å, BaO at 2.2 Å (the cut goes through a plane of O₂, and leaves it partly filled, with O)", "on_the_relaxed_bare_face": "each element's outermost atom lies at a depth of 0.0 Å for O, 0.4 Å for Ba and 0.9 Å for Pb", "note": "The lattice lengths are the unstrained crystal's, and the bare levels the strained film's.", "hse06_gap_eV": 2.41, "r2scan_rvv10_gap_without_spin_orbit_coupling_eV": 1.74, "spin_orbit_coupling_included": true, "bare_ionisation_energy_eV": 6.16, "bare_electron_affinity_eV": 3.75}, "fit": "2 cells of Ba₂PbO₄(112) on 6 of InSe(0001), with [11-1] along [1-100], in 84.2 Å² and 194 atoms; the film is strained by −0.9% and −4.3% in the plane and +2.7% along its normal", "values": {"valence_offset_eV": -0.7, "conduction_offset_eV": 0.61, "work_of_separation_J_per_m2": 0.28, "shortest_distance_across_A": 2.94, "interface_dipole_eV": -0.2, "alignment": "straddling (type I), with the lower conduction edge in InSe and the higher valence edge in InSe"}, "standard_errors": {}, "definitions": {"valence_offset_eV": "The film's valence edge less the substrate's.", "conduction_offset_eV": "The film's conduction edge less the substrate's.", "work_of_separation_J_per_m2": "The energy to part the interface into two relaxed slabs, with the film still strained.", "shortest_distance_across_A": "The shortest distance between an atom of the substrate and one of the film.", "interface_dipole_eV": "How far joining raises the film's levels against the substrate's, from where a common vacuum level puts them."}, "search": ["the learned potential PET-MAD, with D3's dispersion, relaxed 32 placings, and has a work of separation of 0.30 J/m² for this one", "InSe ends, before relaxing and in one cell of its face, in Se, In at 1.3 Å", "Ba₂PbO₄ ends, before relaxing and in one cell of its face, in O, BaO at 0.5 Å, Pb at 1.4 Å, BaO at 2.2 Å (the cut goes through a plane of O₂, and leaves it partly filled, with O)"], "other_endings": [], "bonding": "shortest distance across 2.94 Å (O–Se, the film's atom first); contacts within 1.17 times their covalent radii and 0.7 Å of both atoms' shortest: Ba–Se 4.7 per nm² at 3.45–3.82 Å", "structure": {"cell_A": [[0.0, 6.973, 0.0], [-12.078, 0.0, 0.0], [0.0, 0.0, 67.2]], "symbols": "Se In In Se Se In In Se Se In In Se Se In In Se Se In In Se Se In In Se Se In In Se Se In In Se Se In In Se Se In In Se Se In In Se Se In In Se Se In In Se Se In In Se Se In In Se Se In In Se Se In In Se Se In In Se Se In In Se Se In In Se Se In In Se Se In In Se Se In In Se Se In In Se O O Ba Pb Ba O O O O Ba Pb Ba O O O O Ba Pb Ba O O O O Ba Pb Ba O O O O Ba Pb Ba O O O O Ba Pb Ba O O O O Ba Pb Ba O O O O Ba Pb Ba O O O O Ba Pb Ba O O O O Ba Pb Ba O O O O Ba Pb Ba O O O O Ba Pb Ba O O O O Ba Pb Ba O O O O Ba Pb Ba O O", "substrate_atoms": 96, "positions_from_the_learned_potential_A": [[-8.05, 0.01, 7.37], [-8.05, 2.33, 8.64], [-8.05, 2.32, 11.43], [-8.05, 0.0, 12.69], [-6.04, 1.16, 15.82], [-8.05, 0.0, 17.08], [-8.05, 0.0, 19.87], [-6.04, 1.16, 21.14], [-8.05, 0.0, 24.26], [-8.05, 2.32, 25.53], [-8.05, 2.32, 28.32], [-8.05, 0.0, 29.58], [-6.04, 1.16, 32.71], [-8.05, 6.97, 33.97], [-8.08, 0.0, 36.77], [-6.0, 1.15, 37.95], [-10.06, 3.49, 7.37], [-10.06, 5.82, 8.64], [-10.06, 5.81, 11.43], [-10.06, 3.49, 12.69], [-8.05, 4.65, 15.82], [-10.06, 3.49, 17.08], [-10.06, 3.49, 19.87], [-8.05, 4.65, 21.14], [-10.06, 3.49, 24.26], [-10.06, 5.81, 25.53], [-10.06, 5.81, 28.32], [-10.06, 3.49, 29.58], [-8.05, 4.65, 32.71], [-10.06, 3.5, 33.98], [-10.05, 3.5, 36.8], [-8.03, 4.67, 38.09], [-4.02, 0.01, 7.37], [-4.02, 2.33, 8.64], [-4.03, 2.32, 11.43], [-4.03, 0.0, 12.69], [-2.01, 1.16, 15.82], [-4.03, 0.0, 17.08], [-4.03, 0.0, 19.87], [-2.01, 1.16, 21.14], [-4.03, 0.0, 24.26], [-4.03, 2.32, 25.53], [-4.03, 2.32, 28.32], [-4.03, 0.0, 29.58], [-2.01, 1.16, 32.71], [-4.03, 6.96, 33.96], [-4.01, 6.9, 36.73], [-2.02, 1.11, 37.97], [-6.03, 3.49, 7.37], [-6.03, 5.82, 8.64], [-6.04, 5.81, 11.43], [-6.04, 3.49, 12.69], [-4.03, 4.65, 15.82], [-6.04, 3.49, 17.08], [-6.04, 3.49, 19.87], [-4.03, 4.65, 21.14], [-6.04, 3.49, 24.26], [-6.04, 5.81, 25.53], [-6.04, 5.81, 28.32], [-6.04, 3.49, 29.58], [-4.03, 4.65, 32.71], [-6.04, 3.49, 33.97], [-6.03, 3.53, 36.78], [-4.03, 4.63, 38.11], [-12.07, 0.01, 7.37], [-12.07, 2.33, 8.64], [-12.08, 2.32, 11.43], [0.0, 0.0, 12.69], [-10.06, 1.16, 15.82], [0.0, 0.0, 17.08], [0.0, 0.0, 19.87], [-10.06, 1.16, 21.14], [0.0, 0.0, 24.26], [-12.08, 2.32, 25.53], [-12.08, 2.32, 28.32], [0.0, 0.0, 29.58], [-10.06, 1.16, 32.71], [-12.07, 6.97, 33.95], [-12.07, 6.97, 36.71], [-10.09, 1.18, 38.03], [-2.01, 3.49, 7.37], [-2.01, 5.82, 8.64], [-2.01, 5.81, 11.43], [-2.01, 3.49, 12.69], [0.0, 4.65, 15.82], [-2.01, 3.49, 17.08], [-2.01, 3.49, 19.87], [0.0, 4.65, 21.14], [-2.01, 3.49, 24.26], [-2.01, 5.81, 25.53], [-2.01, 5.81, 28.32], [-2.01, 3.49, 29.58], [0.0, 4.65, 32.71], [-2.02, 3.49, 33.99], [-2.02, 3.47, 36.81], [-0.0, 4.67, 38.06], [-1.65, 0.85, 59.83], [-10.19, 2.92, 59.78], [-0.66, 3.08, 59.49], [-3.56, 1.15, 58.95], [-0.68, 6.64, 57.79], [-3.95, 6.32, 58.01], [-11.4, 1.89, 57.43], [-2.43, 1.91, 57.26], [-0.82, 4.38, 56.84], [-3.83, 4.11, 56.79], [-0.79, 2.47, 55.94], [-9.86, 0.81, 55.13], [-0.78, 0.52, 55.09], [-2.3, 3.07, 54.51], [-11.36, 3.07, 54.5], [-9.84, 5.61, 53.96], [-0.79, 5.34, 53.88], [-3.81, 3.68, 53.08], [-0.79, 2.02, 52.28], [-3.81, 1.75, 52.2], [-11.36, 4.29, 51.66], [-2.3, 4.29, 51.66], [-0.78, 6.83, 51.11], [-3.81, 6.56, 51.04], [-0.79, 4.9, 50.24], [-9.85, 3.24, 49.44], [-0.79, 2.97, 49.36], [-2.3, 5.51, 48.82], [-11.36, 5.51, 48.81], [-9.84, 1.07, 48.27], [-0.79, 0.81, 48.19], [-3.81, 6.12, 47.39], [-0.79, 4.45, 46.59], [-3.81, 4.19, 46.51], [-11.34, 6.67, 45.91], [-2.27, 6.74, 45.99], [-0.71, 2.31, 45.43], [-3.85, 2.02, 45.36], [-0.8, 0.39, 44.53], [-9.85, 5.66, 43.63], [-0.94, 5.48, 43.56], [-2.44, 1.07, 43.28], [-11.41, 0.95, 43.05], [-9.93, 3.42, 42.41], [-0.59, 3.2, 42.68], [-9.61, 1.56, 41.53], [-0.74, 6.73, 41.0], [-3.96, 6.87, 40.77], [-1.65, 2.13, 40.7], [-7.69, 0.85, 59.83], [-4.15, 2.92, 59.78], [-6.69, 3.08, 59.49], [-9.59, 1.15, 58.95], [-6.72, 6.64, 57.79], [-9.99, 6.32, 58.01], [-5.36, 1.89, 57.43], [-8.46, 1.91, 57.26], [-6.86, 4.38, 56.84], [-9.87, 4.11, 56.79], [-6.83, 2.47, 55.94], [-3.82, 0.81, 55.13], [-6.82, 0.52, 55.09], [-8.34, 3.07, 54.51], [-5.32, 3.07, 54.5], [-3.8, 5.61, 53.96], [-6.83, 5.34, 53.88], [-9.84, 3.68, 53.08], [-6.83, 2.02, 52.28], [-9.84, 1.75, 52.2], [-5.32, 4.29, 51.66], [-8.34, 4.29, 51.66], [-6.82, 6.83, 51.11], [-9.85, 6.56, 51.04], [-6.82, 4.9, 50.24], [-3.81, 3.24, 49.44], [-6.82, 2.97, 49.36], [-8.34, 5.51, 48.82], [-5.32, 5.51, 48.81], [-3.8, 1.07, 48.27], [-6.83, 0.81, 48.19], [-9.84, 6.12, 47.39], [-6.83, 4.45, 46.59], [-9.84, 4.19, 46.51], [-5.3, 6.71, 45.94], [-8.3, 6.73, 46.0], [-6.8, 2.3, 45.38], [-9.86, 2.0, 45.35], [-6.82, 0.35, 44.52], [-3.8, 5.71, 43.65], [-6.89, 5.4, 43.62], [-8.48, 0.92, 43.26], [-5.38, 0.93, 43.0], [-4.11, 3.55, 42.38], [-6.8, 3.14, 42.64], [-3.56, 1.75, 41.56], [-6.57, 6.63, 40.98], [-10.21, 6.68, 40.88], [-7.73, 1.83, 40.59]], "relaxed_positions_A": [[-8.05, 0.01, 7.37], [-8.05, 2.33, 8.64], [-8.05, 2.32, 11.43], [-8.05, 0.0, 12.69], [-6.04, 1.16, 15.82], [-8.05, 0.0, 17.08], [-8.05, 0.0, 19.87], [-6.04, 1.16, 21.14], [-8.05, 0.0, 24.26], [-8.05, 2.32, 25.53], [-8.05, 2.32, 28.32], [-8.05, 0.0, 29.58], [-6.04, 1.16, 32.71], [-8.05, 6.97, 33.98], [-8.07, 0.01, 36.77], [-6.0, 1.16, 37.95], [-10.06, 3.49, 7.37], [-10.06, 5.82, 8.64], [-10.06, 5.81, 11.43], [-10.06, 3.49, 12.69], [-8.05, 4.65, 15.82], [-10.06, 3.49, 17.08], [-10.06, 3.49, 19.87], [-8.05, 4.65, 21.14], [-10.06, 3.49, 24.26], [-10.06, 5.81, 25.53], [-10.06, 5.81, 28.32], [-10.06, 3.49, 29.58], [-8.05, 4.65, 32.71], [-10.06, 3.5, 33.98], [-10.05, 3.5, 36.78], [-8.04, 4.67, 38.08], [-4.02, 0.01, 7.37], [-4.02, 2.33, 8.64], [-4.03, 2.32, 11.43], [-4.03, 0.0, 12.69], [-2.01, 1.16, 15.82], [-4.03, 0.0, 17.08], [-4.03, 0.0, 19.87], [-2.01, 1.16, 21.14], [-4.03, 0.0, 24.26], [-4.03, 2.32, 25.53], [-4.03, 2.32, 28.32], [-4.03, 0.0, 29.58], [-2.01, 1.16, 32.71], [-4.03, 6.96, 33.96], [-4.01, 6.91, 36.73], [-2.02, 1.11, 37.96], [-6.03, 3.49, 7.37], [-6.03, 5.82, 8.64], [-6.04, 5.81, 11.43], [-6.04, 3.49, 12.69], [-4.03, 4.65, 15.82], [-6.04, 3.49, 17.08], [-6.04, 3.49, 19.87], [-4.03, 4.65, 21.14], [-6.04, 3.49, 24.26], [-6.04, 5.81, 25.53], [-6.04, 5.81, 28.32], [-6.04, 3.49, 29.58], [-4.03, 4.65, 32.71], [-6.04, 3.49, 33.97], [-6.03, 3.53, 36.77], [-4.03, 4.63, 38.09], [-12.07, 0.01, 7.37], [-12.07, 2.33, 8.64], [-12.08, 2.32, 11.43], [0.0, 0.0, 12.69], [-10.06, 1.16, 15.82], [0.0, 0.0, 17.08], [0.0, 0.0, 19.87], [-10.06, 1.16, 21.14], [0.0, 0.0, 24.26], [-12.08, 2.32, 25.53], [-12.08, 2.32, 28.32], [0.0, 0.0, 29.58], [-10.06, 1.16, 32.71], [-12.07, 6.97, 33.94], [-12.07, 6.97, 36.7], [-10.09, 1.18, 38.02], [-2.01, 3.49, 7.37], [-2.01, 5.82, 8.64], [-2.01, 5.81, 11.43], [-2.01, 3.49, 12.69], [0.0, 4.65, 15.82], [-2.01, 3.49, 17.08], [-2.01, 3.49, 19.87], [0.0, 4.65, 21.14], [-2.01, 3.49, 24.26], [-2.01, 5.81, 25.53], [-2.01, 5.81, 28.32], [-2.01, 3.49, 29.58], [0.0, 4.65, 32.71], [-2.02, 3.49, 33.99], [-2.02, 3.48, 36.8], [-0.0, 4.67, 38.04], [-1.65, 0.87, 59.82], [-10.19, 2.94, 59.76], [-0.66, 3.1, 59.48], [-3.56, 1.17, 58.93], [-0.68, 6.66, 57.77], [-3.95, 6.34, 57.99], [-11.4, 1.91, 57.42], [-2.43, 1.93, 57.24], [-0.82, 4.4, 56.82], [-3.83, 4.13, 56.77], [-0.79, 2.49, 55.92], [-9.86, 0.83, 55.11], [-0.78, 0.54, 55.07], [-2.3, 3.09, 54.49], [-11.36, 3.09, 54.48], [-9.84, 5.63, 53.94], [-0.79, 5.37, 53.86], [-3.81, 3.7, 53.06], [-0.79, 2.04, 52.26], [-3.81, 1.78, 52.18], [-11.36, 4.31, 51.64], [-2.3, 4.31, 51.64], [-0.79, 6.85, 51.09], [-3.81, 6.58, 51.02], [-0.79, 4.92, 50.22], [-9.85, 3.26, 49.42], [-0.79, 2.99, 49.34], [-2.3, 5.53, 48.8], [-11.36, 5.53, 48.79], [-9.84, 1.09, 48.25], [-0.79, 0.83, 48.17], [-3.81, 6.14, 47.37], [-0.79, 4.48, 46.57], [-3.81, 4.21, 46.49], [-11.34, 6.69, 45.91], [-2.27, 6.76, 45.98], [-0.7, 2.32, 45.41], [-3.86, 2.03, 45.33], [-0.79, 0.39, 44.53], [-9.86, 5.67, 43.63], [-0.93, 5.47, 43.57], [-2.42, 1.05, 43.26], [-11.4, 0.94, 43.06], [-9.93, 3.4, 42.44], [-0.58, 3.2, 42.68], [-9.62, 1.55, 41.54], [-0.76, 6.74, 41.03], [-3.95, 6.85, 40.79], [-1.68, 2.14, 40.7], [-7.69, 0.87, 59.82], [-4.15, 2.94, 59.76], [-6.69, 3.1, 59.48], [-9.59, 1.17, 58.93], [-6.72, 6.66, 57.77], [-9.99, 6.34, 57.99], [-5.36, 1.91, 57.42], [-8.46, 1.93, 57.24], [-6.86, 4.4, 56.82], [-9.87, 4.13, 56.77], [-6.83, 2.49, 55.92], [-3.82, 0.83, 55.11], [-6.82, 0.54, 55.07], [-8.34, 3.09, 54.49], [-5.32, 3.09, 54.48], [-3.8, 5.63, 53.94], [-6.83, 5.37, 53.86], [-9.84, 3.7, 53.06], [-6.83, 2.04, 52.26], [-9.84, 1.78, 52.18], [-5.32, 4.31, 51.64], [-8.34, 4.31, 51.64], [-6.82, 6.85, 51.09], [-9.85, 6.58, 51.02], [-6.82, 4.92, 50.22], [-3.81, 3.26, 49.42], [-6.82, 2.99, 49.34], [-8.34, 5.53, 48.8], [-5.32, 5.53, 48.79], [-3.8, 1.09, 48.25], [-6.83, 0.83, 48.17], [-9.84, 6.14, 47.37], [-6.83, 4.48, 46.57], [-9.84, 4.21, 46.49], [-5.3, 6.73, 45.93], [-8.3, 6.75, 45.99], [-6.79, 2.31, 45.35], [-9.86, 2.01, 45.33], [-6.82, 0.35, 44.52], [-3.8, 5.71, 43.66], [-6.88, 5.4, 43.62], [-8.46, 0.9, 43.23], [-5.36, 0.93, 43.01], [-4.12, 3.53, 42.41], [-6.81, 3.14, 42.63], [-3.57, 1.73, 41.57], [-6.59, 6.64, 41.01], [-10.19, 6.66, 40.89], [-7.76, 1.84, 40.57]], "largest_force_eV_per_A": 0.022}, "notes_on_the_results": {"warnings": ["Ba₂PbO₄'s bare levels, and so the dipole, are those of its partly filled plane, and may be far from a real surface's. So may the line-up, where the crystals hardly bond."]}, "run_times": ["structure search with the learned potential PET-MAD and D3 (194 atoms): 350 s on 16 vCPUs (AMD EPYC).", "r²SCAN+rVV10 potentials and edges of a bulk crystal in our DFT code, 2 runs (7 to 8 atoms): 7 to 9 s each on 16 vCPUs (AMD EPYC, Intel Xeon).", "HSE06 band edges of a bulk crystal in our DFT code, 2 runs (7 to 8 atoms): 10 to 12 s each on 16 vCPUs (AMD EPYC, Intel Xeon).", "r²SCAN+rVV10 relaxation of a slab in our DFT code, 3 runs (96 to 194 atoms): 65 to 740 s each on 16 vCPUs (AMD EPYC, Intel Xeon).", "r²SCAN+rVV10 single point of a slab in our DFT code, 3 runs (96 to 194 atoms): 148 to 560 s each on 16 vCPUs (AMD EPYC, Intel Xeon)."]}